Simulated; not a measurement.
{"material": "amorphous Si₈₇Sr₁₃ oxynitride with 22% N", "family": "silicate, aluminate and oxynitride glasses", "design": {"Al": 0, "Mg": 0, "Sr": 13, "La": 0, "Y": 0, "Sc": 0, "Ta": 0, "Ti": 0, "nitrogen": 22}, "nominal_atomic_percent": {"Si": 32.41, "Sr": 4.84, "O": 48.95, "N": 13.8}, "method": "One small cell of this glass, which a learned potential quenched from the melt. r²SCAN in the DFT code relaxed the atoms without spin, in a cell whose volume the potential had set, and HSE06 was run on the result. A gap lies between a cell's highest filled and lowest empty levels at Γ, so tail and defect states count. The formation energy is from the elements' crystals and O₂ and N₂ molecules, with no correction. The quench is many orders of magnitude faster than any real melt's, and the glass has no hydrogen or pores, so a deposited film may be denser or lighter. This composition may crystallise, unmix or lose nitrogen when it is really melted.", "check_against_measurements": "None of these values has been checked against measurements.", "atoms_in_the_cell": {"N": 12, "O": 40, "Si": 27, "Sr": 4}, "shows_crystalline_order": false, "formation_energy_ev_per_atom": -2.494, "r2scan_gap_ev": 3.759, "hse06_gap_ev": 4.658, "relaxation": {"converged": true, "steps": 7, "energy_change_ev": -0.119, "largest_force_left_ev_per_angstrom": 0.031}, "structure_from_the_learned_potential": {"cubic_cell_side_angstrom": 10.496, "positions_angstrom": {"N": [[5.592, 8.941, 0.316], [0.728, 10.296, 6.256], [8.862, 1.467, 5.678], [4.11, 6.556, 10.269], [0.829, 2.7, 6.666], [2.021, 1.788, 9.504], [9.7, 9.225, 2.819], [6.946, 2.397, 3.856], [2.152, 0.648, 1.736], [4.183, 2.12, 3.136], [0.121, 3.925, 9.037], [5.48, 4.77, 6.986]], "O": [[7.092, 8.911, 6.421], [10.114, 1.278, 8.237], [7.15, 2.536, 1.07], [6.565, 3.133, 9.123], [2.836, 9.007, 0.182], [3.765, 6.759, 6.405], [4.786, 1.623, 10.455], [1.548, 7.861, 7.309], [9.56, 8.155, 7.184], [8.88, 1.173, 2.399], [4.998, 5.817, 2.92], [8.198, 9.618, 0.724], [6.426, 2.277, 6.62], [7.931, 4.171, 5.88], [1.693, 5.349, 0.227], [3.332, 9.355, 6.219], [4.273, 2.578, 8.118], [7.636, 6.069, 2.347], [4.058, 8.548, 8.45], [1.598, 8.247, 2.436], [10.417, 0.42, 0.467], [0.786, 2.979, 1.058], [3.029, 1.437, 6.151], [6.701, 6.299, 4.84], [10.169, 6.39, 3.03], [1.819, 2.58, 4.065], [2.395, 0.034, 4.1], [9.654, 5.176, 0.755], [0.453, 7.897, 4.91], [2.9, 5.119, 8.225], [3.964, 9.188, 2.487], [7.745, 6.386, 7.223], [6.323, 8.183, 2.989], [7.55, 8.483, 8.939], [3.669, 3.875, 10.379], [8.916, 3.852, 2.798], [2.998, 4.212, 5.807], [6.12, 0.232, 2.355], [5.581, 0.319, 4.826], [6.879, 0.551, 9.535]], "Si": [[2.536, 9.402, 1.737], [5.73, 3.241, 7.731], [5.499, 9.243, 2.028], [6.882, 5.436, 6.173], [2.337, 0.021, 5.686], [7.617, 2.541, 5.462], [9.095, 5.403, 2.262], [6.343, 6.535, 3.236], [0.189, 7.976, 3.24], [0.395, 8.617, 6.374], [0.391, 4.324, 0.121], [1.198, 1.434, 0.56], [3.166, 8.051, 7.176], [3.11, 5.364, 9.861], [10.224, 1.244, 6.58], [7.99, 2.531, 2.5], [2.709, 1.378, 3.211], [3.805, 5.201, 6.859], [9.385, 10.308, 1.607], [4.154, 8.175, 10.101], [7.928, 8.037, 7.428], [3.623, 2.422, 9.632], [7.06, 9.49, 10.113], [2.198, 2.782, 5.665], [0.725, 2.494, 8.452], [5.567, 1.305, 3.574], [6.391, 1.957, 10.262]], "Sr": [[7.84, 9.889, 4.359], [10.168, 5.21, 7.024], [3.305, 4.439, 2.457], [5.413, 0.025, 7.111]]}}, "structure_relaxed_by_dft": {"cubic_cell_side_angstrom": 10.496, "positions_angstrom": {"N": [[5.592, 8.944, 0.32], [0.721, 10.301, 6.235], [8.845, 1.462, 5.698], [4.114, 6.547, 10.332], [0.824, 2.694, 6.673], [2.008, 1.784, 9.507], [9.718, 9.217, 2.799], [6.956, 2.377, 3.856], [2.16, 0.64, 1.746], [4.186, 2.118, 3.132], [0.088, 3.884, 9.043], [5.481, 4.782, 6.972]], "O": [[7.06, 8.886, 6.4], [10.101, 1.258, 8.227], [7.135, 2.536, 1.067], [6.56, 3.127, 9.103], [2.84, 8.998, 0.202], [3.751, 6.76, 6.409], [4.777, 1.628, 10.416], [1.529, 7.85, 7.297], [9.525, 8.194, 7.147], [8.893, 1.177, 2.383], [5.034, 5.809, 2.972], [8.201, 9.621, 0.728], [6.394, 2.278, 6.605], [7.924, 4.176, 5.903], [1.677, 5.353, 0.195], [3.318, 9.349, 6.221], [4.247, 2.626, 8.096], [7.66, 6.086, 2.349], [4.04, 8.522, 8.461], [1.633, 8.222, 2.455], [10.428, 0.427, 0.453], [0.814, 2.979, 1.058], [3.021, 1.441, 6.119], [6.757, 6.335, 4.847], [10.198, 6.372, 3.014], [1.81, 2.57, 4.064], [2.409, 0.019, 4.096], [9.658, 5.166, 0.749], [0.411, 7.905, 4.905], [2.901, 5.142, 8.232], [3.985, 9.194, 2.493], [7.747, 6.388, 7.244], [6.342, 8.191, 2.983], [7.532, 8.504, 8.926], [3.67, 3.879, 10.365], [8.913, 3.851, 2.784], [3.001, 4.216, 5.812], [6.134, 0.226, 2.389], [5.56, 0.333, 4.86], [6.887, 0.551, 9.538]], "Si": [[2.552, 9.389, 1.757], [5.722, 3.246, 7.72], [5.519, 9.249, 2.033], [6.889, 5.457, 6.173], [2.338, 0.024, 5.679], [7.61, 2.54, 5.467], [9.107, 5.401, 2.252], [6.371, 6.553, 3.24], [0.201, 7.975, 3.219], [0.383, 8.622, 6.367], [0.396, 4.317, 0.117], [1.21, 1.426, 0.575], [3.148, 8.052, 7.182], [3.113, 5.374, 9.876], [10.212, 1.249, 6.58], [7.994, 2.522, 2.49], [2.714, 1.373, 3.216], [3.801, 5.205, 6.871], [9.4, 10.308, 1.597], [4.149, 8.162, 10.126], [7.905, 8.048, 7.418], [3.605, 2.432, 9.617], [7.064, 9.496, 10.123], [2.189, 2.793, 5.656], [0.712, 2.464, 8.457], [5.558, 1.307, 3.595], [6.388, 1.957, 10.252]], "Sr": [[7.85, 9.897, 4.352], [10.133, 5.196, 7.087], [3.377, 4.458, 2.418], [5.422, 0.001, 7.112]]}}, "run_times": ["a learned potential's quench at 7 K/ps in LAMMPS, 4 melts to a run, 4 runs (395 to 405 atoms): 3,118 to 4,052 s each on 4 vCPUs (AMD EPYC, Intel Xeon).", "a learned potential's quench of 6 small cells in LAMMPS (83 atoms): 206 s on 4 vCPUs (AMD EPYC).", "r²SCAN relaxation, 6 runs (78 to 83 atoms): 24 to 62 s each on 16 vCPUs (AMD EPYC, Intel Xeon).", "r²SCAN single point, 6 runs (78 to 83 atoms): 6 to 9 s each on 16 vCPUs (AMD EPYC, Intel Xeon).", "HSE06 single point, 6 runs (78 to 83 atoms): 11 to 18 s each on 16 vCPUs (AMD EPYC)."]}